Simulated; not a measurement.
{"property": "binding of a point defect to a dislocation", "host": "Al", "host_structure": "fcc", "dislocation": "1/2⟨110⟩ edge dislocation", "burgers_vector": "1/2⟨110⟩, 2.84 Å long", "line": "⟨112⟩", "glide_plane": "{111}", "defect": "S in place of Al", "series": ["Substitutes for Al, and its vacancy, at the 1/2⟨110⟩ edge dislocation in Al, by defect", "S in place of Al at the dislocations of Al, by dislocation", "Substitutional S at the 1/2⟨110⟩ edge dislocation in fcc elements, by host"], "definition": "The defect's energy in the perfect crystal less that at its best place found at the core, each over the same cell without it, so that a positive value means attraction. The defect is defined by the atoms added and removed, and may take any shape.", "cell": "A periodic cell of 744 atoms, 9.8 Å long along the line, has two straight dislocations of opposite sign. Each lies 25 Å from the nearest other, and the cell was strained to cancel its mean normal stresses across the line, which leaves shear stresses of up to 0.4 GPa. Like dislocations repeat every 44 Å on a glide plane, which makes a split or spread core narrower than a lone one. One dislocation takes the defect.", "method": "Plane-wave PAW DFT in our DFT code, at 0 K, with no vibrations or spin–orbit coupling. Every run has a cutoff of 330 eV (the middle of its fade, and below the program's default for many elements) and Gaussian smearing of 0.25 eV. PBEsol relaxed the structures, at its own lattice. The values in r²SCAN and RPBE are single points on those, scaled to each one's own volume. Each supercell's energy follows our DFT code's search for lower electronic states, magnetic ones included. The reference is a perfect supercell of 288 atoms with the same length along the line. Forces are under 0.02 eV/Å, with the atoms over 11 Å across the line from the defect held, on a 1×1×2 k-mesh that is shifted by a quarter step. Half-shifted meshes of 2×2×7 and 3×3×7 in the two cells, run from the same moments with no new search, change PBEsol's binding by -0.04 eV, which is added to each method's value. They also decide between places within 0.08 eV.", "search": "At the core the learned potential PET-MAD made 45 relaxations, from unlike sites and from random leaps. DFT relaxed 6 structures: the lowest of those and some sites picked for their strain or bonding. The perfect crystal was searched likewise, with 3 in DFT.", "known_errors": "This kind of calculation narrowly missed its check against measurements. r²SCAN gave 9 of 13 bindings within a factor of 1.5 (median error 18%), while H in Al, N in Fe, O in Ta and Ag in Al were 36 to 70% too weak. Differences between like cases had 13 of 16 signs right, but a median error of 53%, where 50% was allowed. That covers only the hosts Al, Fe, Ni, Cu, Ag, Ta and W. In a test with embedded-atom potentials, this cell bound a vacancy 16% more strongly in Al and 26% more strongly in Cu than a cell over twice as wide. In 5 DFT repeats, a line at least half as long again changed the binding by 0.015 eV (3%) on average. In 11 random cases, a search twice as wide and from another seed changed none by over 0.03 eV (3%). On nine bindings in Al, Cu, Mo and W, eight of them in smaller cells, r²SCAN in VASP differed by 0.012 eV (2%) on average, and by at most 0.035 eV (9%). On 27 in Al, Nb and Ta it differed by 0.029 eV (4%) on average, and most for Fe, whose moments differed too: by 0.12 eV (14%) in Ta, and by 0.23 eV in Nb, where our DFT code found no binding. In 58 tests of r²SCAN, PBEsol and RPBE on small cells, these settings gave forces within 0.5% of those at 600 eV with the default cores.", "binding_energy_eV": {"PBEsol": 0.64, "r²SCAN": 0.99, "RPBE": 0.73}, "agreement": "All find attraction. They span 0.35 eV, or 44% of their mean size.", "by_place": {"about": "PBEsol's binding at each unlike place that it relaxed, on the relaxations' mesh, plus the finer meshes' change of the best place's binding. So the other rows can be 0.1 eV off.", "columns": ["x from the core's middle (Å)", "y", "the clean site's volume (% over the crystal's)", "nearest atoms", "binding (eV)"], "rows": [[0.6, 1.4, 7.4, "4 Al at 2.39–2.48 Å", 0.64], [-0.9, 1.4, 7.5, "4 Al at 2.39–2.48 Å", 0.63], [-2.4, 1.4, 8.0, "4 Al at 2.38–2.49 Å", 0.57], [4.8, -0.6, -1.9, "6 Al at 2.36–2.92 Å", 0.26], [3.8, -3.5, -2.4, "7 Al at 2.39–2.95 Å", 0.02], [3.4, -12.5, 0.0, "9 Al at 2.42–3.00 Å", -0.01, "between the dislocations"]]}, "structures_in_PBEsol": {"about": "Of the main states. Atoms are given in Å from the guest, with z along the line, and at the core y normal to {111}. The crystal's nearest neighbours are 2.84 Å apart. A Löwdin charge depends on its basis, and suits only a comparison of the two places.", "clean_core": {"atoms_unlike_the_crystal's_by_common_neighbour_analysis_in_4.92_ang_of_line": {"hcp": 7, "other": 8}}, "at_the_core": {"ang_from_the_core's_middle": 1.5, "side": "away from the extra half-plane (stretched)", "clean_site's_Voronoi_volume_percent_over_the_crystal's": 7.4, "nearest_atoms": "4 Al at 2.39–2.48 Å", "ang_off_its_site": 1.18, "host_atoms_that_moved_over_0.3_bonds": 0, "Lowdin_charge_e": -0.13, "moment_added_to_the_cell_muB": 0.0, "atoms": ["S 0.00 0.00 0.00", "Al 0.00 2.27 -0.75", "Al -1.91 -0.10 -1.47", "Al 1.91 -0.11 -1.50", "Al -0.06 -2.47 -0.14", "Al -1.54 2.13 1.79", "Al 1.56 2.14 1.78", "Al -3.23 -0.06 1.11", "Al 3.26 -0.05 1.05", "Al 1.27 -2.44 2.30", "Al 2.60 -2.48 -0.09", "Al -1.41 -2.43 2.28", "Al -2.73 -2.47 -0.12", "Al 0.02 -0.09 -3.74", "Al 1.25 -2.50 -2.61", "Al -1.38 -2.48 -2.63", "Al -3.10 2.22 -0.67", "Al 3.09 2.23 -0.69", "Al 1.65 -0.07 3.56", "Al -1.61 -0.07 3.61", "Al -1.57 2.15 -3.14", "Al 1.58 2.16 -3.14"]}, "in_the_perfect_crystal": {"nearest_atoms": "9 Al at 2.41–2.99 Å", "ang_off_its_site": 0.7, "host_atoms_that_moved_over_0.3_bonds": 0, "Lowdin_charge_e": -0.08, "moment_added_to_the_cell_muB": 0.0, "atoms": ["S 0.00 0.00 0.00", "Al 1.48 0.24 1.89", "Al -0.03 -2.22 0.99", "Al -1.54 0.24 1.87", "Al 2.83 0.20 -0.68", "Al 1.39 2.56 0.16", "Al -1.45 2.55 0.16", "Al 1.40 -2.12 -1.50", "Al -2.89 0.20 -0.68", "Al -1.47 -2.13 -1.51", "Al 1.37 0.20 -3.09", "Al -0.03 2.50 -2.28", "Al -1.44 0.20 -3.08", "Al -0.03 2.53 2.62", "Al 2.81 -2.11 0.97", "Al -2.88 -2.11 0.97", "Al 1.38 -2.11 3.41", "Al -0.03 0.21 4.24"]}}, "run_times": ["PBEsol relaxation of the host alone in the dipole's cell, with a search for lower electronic states, in our DFT code (744 atoms): 41 s on one H100.", "a search of a defect's sites and shapes, with the learned potential PET-MAD, 2 runs (288 to 744 atoms): 231 to 376 s each on 16 vCPUs (AMD EPYC, Intel Xeon).", "PBEsol relaxation of the defect in the dipole's cell, with a search for lower electronic states, in our DFT code, 6 runs (744 atoms): 44 to 47 s each on one H100.", "PBEsol single point of the host alone in the dipole's cell, on a finer mesh, in our DFT code (744 atoms): 31 s on one H100.", "PBEsol single point of the defect in the dipole's cell, on a finer mesh, in our DFT code, 3 runs (744 atoms): 31 to 33 s each on one H100.", "r²SCAN single point of the defect in the dipole's cell, with a search for lower electronic states, in our DFT code (744 atoms): 47 s on one H100.", "r²SCAN single point of the host alone in the dipole's cell, with a search for lower electronic states, in our DFT code (744 atoms): 47 s on one H100.", "RPBE single point of the defect in the dipole's cell, with a search for lower electronic states, in our DFT code (744 atoms): 34 s on one H100.", "RPBE single point of the host alone in the dipole's cell, with a search for lower electronic states, in our DFT code (744 atoms): 30 s on one H200.", "PBEsol relaxation of the host alone in the perfect supercell, with a search for lower electronic states, in our DFT code (288 atoms): 209 s on 8 vCPUs (AMD EPYC).", "PBEsol relaxation of the defect in the perfect supercell, with a search for lower electronic states, in our DFT code, 3 runs (288 atoms): 13 to 16 s each on one H100.", "PBEsol single point of the host alone in the perfect supercell, on a finer mesh, in our DFT code (288 atoms): 161 s on 32 vCPUs (AMD EPYC).", "PBEsol single point of the defect in the perfect supercell, on a finer mesh, in our DFT code (288 atoms): 14 s on one H100.", "r²SCAN single point of the defect in the perfect supercell, with a search for lower electronic states, in our DFT code (288 atoms): 12 s on one H100.", "r²SCAN single point of the host alone in the perfect supercell, with a search for lower electronic states, in our DFT code (288 atoms): 309 s on 8 vCPUs (AMD EPYC).", "RPBE single point of the defect in the perfect supercell, with a search for lower electronic states, in our DFT code (288 atoms): 10 s on one H100.", "RPBE single point of the host alone in the perfect supercell, with a search for lower electronic states, in our DFT code (288 atoms): 231 s on 8 vCPUs (AMD EPYC)."]}